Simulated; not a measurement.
{"formula": "LaPt4In4", "space_group": "P6_3/mmc", "property": "orbital make-up of the electronic states", "method": {"name": "r²SCAN, with Löwdin's projections of the states", "program": "our DFT code", "known_error": "In our tests on 61 crystals, our DFT code and VASP agreed within 0.05 eV on a centre and 1 point on a share nine times in ten, but another choice of orbitals often changes a share by 10 to 60% of itself, and typically moves a centre by 0.1 eV, or by 0.3 for an early metal's d and 0.7 for a metal's p."}, "notes": ["Our DFT code projects the states on free atoms' orbitals, made orthogonal by Löwdin's method, and our own script averages over energy, so counts and shares are approximate.", "A shell's centre is the mean energy of the middle 80% of its filled states, over all its element's atoms, and its marks are the means around their 10% and 90% points. Its count includes its share of the bonds, so a formally empty shell has one too.", "Energies are from the Fermi level, and states are counted down to −12 eV, or −17 for La 5d, In 5s and In 5p. A shell may have gaps between its marks, so its centre is a mean and needn't be a level. Weight in a distant band can pull a mark far out, and the centre too.", "Densities of states are of both spins, and are converged to about 5%, except beside narrow peaks and in dips. Those at the Fermi level are averaged over about 0.1 eV, so beside a steep edge they take in its tail.", "The rest of the states lies in shells that aren't named, such as most elements' outer s, or in no orbital, as between the atoms. Most metals' empty p shells aren't projected on, so their neighbours' counts and shares take in part of that weight.", "The d shell of La is wide enough to take in part of the neighbours' states, so its weight in the filled states and at the Fermi level can be too high.", "The f shell of La is empty in the free atom, so its count is mixed in from other states, and its weight in the filled states and at the Fermi level depends much on the projection.", "These states are calculated without spin–orbit coupling, which would split In 5p and Pt 5d."], "values": {"filled_shells": {"La 5d": {"electrons_per_atom": 2.2, "centre_eV": -2.82, "lower_mark_eV": -6.0, "upper_mark_eV": -0.5}, "La 4f": {"electrons_per_atom": 0.2, "centre_eV": -2.47, "lower_mark_eV": -4.4, "upper_mark_eV": -0.4}, "Pt 5d": {"electrons_per_atom": 9.0, "centre_eV": -3.29, "lower_mark_eV": -4.8, "upper_mark_eV": -1.9}, "In 5s": {"electrons_per_atom": 1.1, "centre_eV": -6.14, "lower_mark_eV": -8.8, "upper_mark_eV": -1.5}, "In 5p": {"electrons_per_atom": 2.0, "centre_eV": -3.74, "lower_mark_eV": -7.7, "upper_mark_eV": -0.5}}, "states_at_the_fermi_level_per_eV_per_atom": 0.36, "mean_states_per_eV_per_atom_in_ranges_from_the_fermi_level": {"−1.5 to 0 eV": 0.42, "−0.3 to 0 eV": 0.39, "0 to 0.3 eV": 0.34, "0 to 1.5 eV": 0.37}, "shares_at_the_fermi_level_percent": {"In 5p": 43, "Pt 5d": 24, "La 5d": 13, "In 5s": 7, "La 4f": 2, "the rest": 12}, "states_at_the_fermi_level_per_eV_per_atom_of_its_element": {"La 5d": 0.41, "La 4f": 0.052, "Pt 5d": 0.2, "In 5s": 0.061, "In 5p": 0.35}}, "structure": {"cell": {"a": 4.623, "c": 20.426}, "sites": [["La", "2c", "1/3", "2/3", 0.25], ["Pt", "4f", "1/3", "2/3", 0.0909], ["Pt", "4f", "1/3", "2/3", 0.6773], ["In", "4e", 0, 0, 0.1362], ["In", "4f", "1/3", "2/3", 0.5419]], "relaxed_in": "r²SCAN", "starting_structure": "a guess, made by putting other elements into another crystal's structure, and relaxing or resizing it with learned potentials"}, "ground_state": {"method": "r²SCAN", "program": "our DFT code", "energy_above_hull_meV_per_atom": 25, "magnetic_order": "none"}, "notes_on_the_results": {"notes": ["Within 1.5 eV of the Fermi level the density of states, per eV and atom and averaged over about 0.1 eV, is highest (0.57) at +1.00 eV. Within 1.5 eV of the Fermi level it is lowest (0.22) at +0.55 eV."]}, "run_times": {"this_property": ["Our DFT code, r²SCAN single point with density of states (18 atoms, 243 k-points, 1,024-point k-mesh for the density of states): 51 s on 16 vCPUs (Intel Xeon)."]}}